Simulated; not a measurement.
{"reaction": "Al(CH3)3 + SiH(OSiH3)3 → Al(Si(OSiH3)3)(CH3)2 + CH4", "site": "SiH(OSiH3)3 stands for a hydride. The surface is silica.", "what": "Exchange. It breaks Al–C and H–Si, and makes Al–Si and H–C.", "about": "In area-selective deposition, unwanted growth often starts at a few sites or flaws of the surface that should stay bare. This is one first reaction at such a site, of a precursor, a fragment of one, an inhibitor, a co-reactant or a by-product. The second reactant is a small molecule that stands for one site of a surface, and its other groups only cap the bonds that would go on into the solid. It's free in the gas, so it lacks the solid's stiffness, crowding and neighbouring sites, and a cap that bends round and binds can set a value or a trend. Each molecule is taken as a monomer, though some dimerise, as many of Al's do. The entropies and rates are those of two free molecules, so they don't give a chance of sticking to a surface. The reaction was listed by rule, so the same pair may react faster in another way, and its molecules may never have been made. A complex may be held by a cap, and needn't be the lowest. Formulas show which atoms were joined at the start, and no multiple bonds.", "method": {"program": "PySCF 2.15.1, in Gaussian basis sets with density fitting. Elements beyond Kr have scalar-relativistic core potentials, and lighter ones no relativity.", "search": "The learned potential OrbMol-v2 searched each molecule's shapes, conformers and spins. It sought the path from random guesses with the bonds half made, and by drawing the free molecules together, and followed each saddle down on both sides. Isomers of one complex are taken to interconvert freely.", "structures": "The lowest few forms of each molecule and the lowest path's saddles were relaxed in ωB97X-D3(BJ), in def2-TZVP with def2-SVP on C and H. So were that path's intermediates, and the reactants' complex and the deepest one where the potential binds them by over 34 kJ/mol, in one whole spin. That functional also gave the harmonic vibrations (by finite differences), the dipoles, the Mayer bond orders and the Hirshfeld charges, whose free atoms are spherical, spin-restricted Hartree–Fock ones.", "energies": "Single points on those structures in def2-TZVPD, with no counterpoise correction. ωB97M-V is the main method, and each molecule has the spin that is lowest in it. Open shells are unrestricted, and so is a singlet saddle, pair's complex or molecule with a partly filled d shell, where ωB97X-D3(BJ) finds that lower. Those states were tested for stability only in that functional, from which the others start. The d⁰ molecules of Cr, Ru and Os were tested too, unless a doubt says otherwise, but are taken as open shells only where all four functionals prefer that by 8 kJ/mol or more, since exact exchange favours it. Other singlet molecules are restricted and untested. r²SCAN has no exact exchange, and usually puts barriers too low. Spin–orbit coupling is left out, but for the levels of free O, OH and halogen atoms, which are from separate first-order PBE0 runs in our DFT code.", "thermal_terms": "Ideal gases at 1 bar, of rigid rotors with unscaled harmonic vibrations, each in one conformer. The entropy of modes under about 100 cm⁻¹ is damped by Grimme's formula. All the methods share these terms.", "rates": "Transition-state theory from the free reactants over each saddle, with Eckart's tunnelling. That is in series with their meeting, as hard spheres 5 Å across, and with the products' parting, by detailed balance with such a meeting (or for a single product, with its falling apart at kT/h). They're forward rates, in the limit of high pressure, with any complex in a steady state. An error of 10 kJ/mol changes one eightfold at 300 °C. The shared entropies' error can be tenfold too, and isn't in the spread."}, "known_errors": ["Against measurements on small molecules, ωB97M-V missed three of our five marks. Its reaction enthalpies are off by 7 kJ/mol on average (8%) in 27 cases with no transition metal, which passed, and by 20 (24%) in 14 with one, which missed. Its 16 rates of abstraction are off threefold on average, which passed. Its 12 other rates are off twentyfold, and their changes between like cases by 106%, which missed. The worst are its only two of transition metals: Ti(NMe2)4 with NH3 is ten million times too slow, for no known reason, and Fe(CO)4 with H2, which changes spin, 20,000 times too fast. Its 20 activation energies are off by 7 kJ/mol (42%), which missed. In that order CCSD(T), which lacks that Ti case, is off by 6%, 16%, elevenfold, eightfold and 21%. Four more cases have no calculated rate. Nearly all the rates are of silanes and germanes, and none is of Mo, W, Ru, Rh or Ir, nor of an exchange between centres, a silylation, an addition to an oxo or a transfer of O.", "In 47 random cases with a rate, most of them small, a separate search from other random starts gave one over ten times higher in 1 (2%), by 300,000 times, and over ten times lower in 2.", "DFT refines only the potential's lowest saddle for a stage, unless that fails. ", "No site's model was checked against a measurement on a surface. So a small difference between two sites may be chance."], "molecules": {"Al(CH3)3": {"spin": "singlet", "reacting_bonds": ["Al–C 1.96 Å, order 1.05"], "dipole_D": 0.01, "symmetry_number": 6}, "SiH(OSiH3)3": {"spin": "singlet", "reacting_bonds": ["H–Si 1.47 Å, order 0.97"], "dipole_D": 0.9, "symmetry_number": 3}, "Al(Si(OSiH3)3)(CH3)2": {"spin": "singlet", "reacting_bonds": ["Al–Si 2.45 Å, order 0.83"], "charges_e": ["Al +0.43"], "dipole_D": 1.64, "symmetry_number": 1}, "CH4": {"spin": "singlet", "reacting_bonds": ["H–C 1.10 Å, order 1.00"], "dipole_D": 0.0, "symmetry_number": 12}}, "reaction_enthalpy_at_298_K_kJ_mol": {"ωB97M-V": 13.7, "PW6B95-D3(BJ)": 0.9, "PBE0-D3(BJ)": -3.9, "r²SCAN-D4": 4.1, "range": "17.6 kJ/mol, of values near zero", "signs": "differ"}, "of_which_zero_point_kJ_mol": 5.1, "reaction_entropy_at_298_K_J_mol_K": -30.0, "ωB97M-V_reaction_free_energy_at_1_bar_kJ_mol": {"100 °C": 24.9, "200 °C": 27.9, "300 °C": 30.9, "400 °C": 33.9}, "paths": [{"whole_spin": "singlet", "tries": 200, "path": "The lowest found. A lower one may exist.", "stages": [{"saddle_between": "the reactants' complex and the products' complex, by descents on the potential, whose saddle is like this one", "imaginary_mode_cm-1": "1375i", "enthalpy_over_the_free_reactants_at_298_K_kJ_mol": {"ωB97M-V": 147.3, "PW6B95-D3(BJ)": 133.7, "PBE0-D3(BJ)": 115.6, "r²SCAN-D4": 115.2, "range": "32.1 kJ/mol, 25% of their mean size", "signs": "agree"}, "of_which_zero_point_kJ_mol": 0.2, "entropy_at_298_K_J_mol_K": -162.9, "parting": ["Al–C 2.12 Å, order 0.65", "H–Si 1.87 Å, order 0.37"], "forming": ["Al–Si 2.60 Å, order 0.41", "H–C 1.50 Å, order 0.34"], "other_bonds_between_the_two": ["Al–H 1.65 Å, order 0.28"], "charge_on_the_first_reactants_atoms_e": 0.05, "structure_Å": "Al 0.00 0.00 0.00; C 1.56 1.14 0.25; H 1.82 1.69 -0.68; H 1.39 1.89 1.04; H 2.45 0.56 0.54; C -0.43 -1.30 -1.38; H -1.46 -1.69 -1.26; H 0.25 -2.17 -1.35; H -0.35 -0.87 -2.39; C -0.67 -0.71 1.89; H 0.19 -1.41 1.91; H -0.58 -0.07 2.78; H -1.58 -1.32 1.95; Si -0.99 3.82 -1.95; H -1.94 4.86 -1.48; H -0.88 3.88 -3.43; H 0.34 4.08 -1.35; O -1.53 2.33 -1.54; Si -2.01 1.64 -0.12; H -1.26 0.35 1.01; O -2.17 2.84 0.98; Si -3.35 3.93 1.34; H -4.10 3.48 2.54; H -2.71 5.24 1.63; H -4.29 4.08 0.20; O -3.50 1.00 -0.40; Si -4.43 0.90 -1.76; H -5.71 0.27 -1.37; H -3.76 0.07 -2.79; H -4.69 2.26 -2.31"}], "lowest_complexes_found": [{"what": "the reactants' complex", "enthalpy_over_the_free_reactants_at_298_K_kJ_mol": {"ωB97M-V": -60.1, "PW6B95-D3(BJ)": -60.8, "PBE0-D3(BJ)": -58.4, "r²SCAN-D4": -57.2, "range": "3.6 kJ/mol, 6% of their mean size", "signs": "agree"}, "entropy_at_298_K_J_mol_K": -187.0, "parting": ["Al–C 1.97 Å, order 1.02", "H–Si 1.46 Å, order 1.00"], "forming": ["Al–Si 3.21 Å, order 0.03", "H–C 2.94 Å, order 0.00"], "other_bonds_between_the_two": ["Al–O 2.03 Å, order 0.36"], "charge_on_the_first_reactants_atoms_e": -0.22}]}], "rates": {"°C": [100, 200, 300, 400], "log10_rate_constant_cm3_per_molecule_and_s": {"ωB97M-V": [-34.9, -30.7, -27.9, -25.9], "PW6B95-D3(BJ)": [-33.0, -29.2, -26.7, -24.8], "PBE0-D3(BJ)": [-30.5, -27.2, -25.0, -23.4], "r²SCAN-D4": [-30.5, -27.2, -25.0, -23.4], "range": [4.4, 3.5, 2.9, 2.5]}, "ωB97M-V_log10_chance_per_collision": [-25.4, -21.3, -18.5, -16.5], "ωB97M-V_limited_at_300_°C_by": "a saddle", "ωB97M-V_tunnelling_factor_at_the_highest_saddle": [4.6, 2.3, 1.7, 1.5]}, "doubts": ["Some of these results are doubtful; see the notes after them."], "notes_on_the_results": {"doubts": ["In the product the new group has bent back and binds the metal again (Al–H 2.11 Å, order 0.16), which lowers its enthalpy and entropy. A surface may not allow that, unless it's by a neighbouring group of the site itself."]}, "run_times": ["search over shapes, conformers and spins, with the learned potential OrbMol-v2, 3 runs (5 to 17 atoms): 9 to 73 s each on 4 vCPUs (AMD EPYC, Intel Xeon).", "ωB97X-D3(BJ) relaxations and vibrations, and single points in four functionals, in PySCF, 2 runs (5 to 13 atoms): 15 to 320 s each on 4 vCPUs (AMD EPYC).", "ωB97X-D3(BJ) relaxations and vibrations, and single points in four functionals, in PySCF (17 atoms): 1,118 s on 8 vCPUs (AMD EPYC).", "search over shapes, conformers and spins, with the learned potential OrbMol-v2 (25 atoms): 67 s on 16 vCPUs (Intel Xeon).", "ωB97X-D3(BJ) relaxations and vibrations, and single points in four functionals, in PySCF (25 atoms): 1,886 s on 16 vCPUs (AMD EPYC).", "search for a reaction's path, with the learned potential OrbMol-v2, 2 runs (30 atoms): 1,111 to 1,229 s each on 16 vCPUs (AMD EPYC).", "ωB97X-D3(BJ) saddle search and vibrations, and single points in four functionals, in PySCF (30 atoms): 3,644 s on 16 vCPUs (AMD EPYC).", "ωB97X-D3(BJ) relaxation of a complex, its vibrations, and single points in four functionals, in PySCF (30 atoms): 4,387 s on 16 vCPUs (AMD EPYC)."]}